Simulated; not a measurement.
{"formula": "K2AgH3", "space_group": "Cmce", "property": "orbital make-up of the electronic states", "method": {"name": "r²SCAN, with Löwdin's projections of the states", "program": "our DFT code", "known_error": "In our tests on 61 crystals, our DFT code and VASP agreed within 0.05 eV on a centre and 1 point on a share nine times in ten, but another choice of orbitals often changes a share by 10 to 60% of itself, and typically moves a centre by 0.1 eV, or by 0.3 for an early metal's d and 0.7 for a metal's p."}, "notes": ["Our DFT code projects the states on free atoms' orbitals, made orthogonal by Löwdin's method, and our own script averages over energy, so counts and shares are approximate.", "A shell's centre is the mean energy of the middle 80% of its filled states, over all its element's atoms, and its marks are the means around their 10% and 90% points. Its count includes its share of the bonds, so a formally empty shell has one too.", "Energies are from the valence-band top, and states are counted down to −12 eV, or −17 for K 3p. A shell may have gaps between its marks, so its centre is a mean and needn't be a level. Weight in a distant band can pull a mark far out, and the centre too.", "The shares of the highest filled and the lowest empty state are means over any states that are degenerate with them. Those within 0.3 eV can differ, since a flatter band nearby can outweigh that state.", "The remaining notes are on the crystal's structure and ground state.", "The gap in r²SCAN is typically 20 to 30% too narrow, by our tests."], "caution": "Some of these results are doubtful; see the notes after them.", "values": {"filled_shells": {"K 3p": {"electrons_per_atom": 6.0, "centre_eV": -13.87, "lower_mark_eV": -14.1, "upper_mark_eV": -13.7}, "Ag 4d": {"electrons_per_atom": 9.8, "centre_eV": -3.38, "lower_mark_eV": -4.5, "upper_mark_eV": -1.5}, "H 1s": {"electrons_per_atom": 1.5, "centre_eV": -2.37, "lower_mark_eV": -4.9, "upper_mark_eV": -0.3}}, "shares_within_0.3_eV_of_the_valence_band_top_percent": {"H 1s": 59, "Ag 4d": 28, "the rest": 12}, "shares_within_0.3_eV_of_the_conduction_band_bottom_percent": {"H 1s": 4, "Ag 4d": 1, "the rest": 95}, "shares_of_the_highest_filled_state_percent": {"H 1s": 60, "Ag 4d": 30, "the rest": 10}, "shares_of_the_lowest_empty_state_percent": {"the rest": 99}}, "structure": {"cell": {"a": 5.854, "b": 11.46, "c": 13.27}, "sites": [["K", "8f", 0, 0.056, 0.1513], ["K", "8f", 0, 0.1469, 0.5752], ["Ag", "8f", 0, 0.2469, 0.3348], ["H", "8e", 0.25, 0.2832, 0.25], ["H", "8f", 0, 0.0902, 0.3659], ["H", "8f", 0, 0.1552, 0.9445]], "relaxed_in": "r²SCAN", "starting_structure": "a guess, made by putting other elements into another crystal's structure, and relaxing or resizing it with learned potentials"}, "ground_state": {"method": "r²SCAN", "program": "our DFT code", "energy_above_hull_meV_per_atom": 0, "magnetic_order": "none"}, "notes_on_the_results": {"notes": ["The highest energy at which K 3p holds most of the states is −13.66 eV, and the next band begins 8.45 eV above that.", "The rest of the states lies in shells that aren't named, such as most elements' outer s, or in no orbital, as between the atoms. At the conduction-band bottom it is so large that the named shells are a poor description. Most metals' empty p shells aren't projected on, so their neighbours' counts and shares take in part of that weight.", "The remaining notes are on the crystal's structure and ground state.", "Learned potentials relaxed some other structures of this formula and put them higher, and DFT didn't calculate them, so one may still be lower."]}, "run_times": {"this_property": ["Our DFT code, r²SCAN single point with density of states (24 atoms, 75 k-points, 605-point k-mesh for the density of states): 54 s on 16 vCPUs (Intel Xeon)."]}}